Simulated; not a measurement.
{"material": "Pm-3m RuAl(111) on I4/mcm TlInTe₂(100)", "family": "metals on semiconductors and insulators", "design": {"substrate": "TlInTe2", "film": "RuAl", "fit": 1}, "method": "One abrupt interface between two stoichiometric slabs in vacuum, at 0 K, with the film strained to the substrate. Indices are on the axes of each space group's standard setting. Each crystal was relaxed beforehand in r²SCAN+rVV10 in VASP. The learned potential PET-MAD ranked its faces and endings, and with D3 chose the arrangement, and but for magnetic metals and some other magnets set the film's thinning and inner displacements and each slab's far face, which DFT holds as they are. r²SCAN+rVV10 in our DFT code (PAW, 480 eV, dipole correction) relaxed up to 6 Å on each side of the interface, and the same atoms of each slab alone, for up to three pairs of endings. The values are those of the pair with the highest work of separation less the cost of its two cuts, which is the potential's less what the bare slabs gain in DFT. Band edges are those of the unstrained bulk crystals in HSE06, plus any spin–orbit shift from r²SCAN in VASP, lined up by the atoms' potentials in each slab's middle, and followed to the interface along any field there.", "check_against_measurements": {"summary": "The barriers were compared with published measurements on 249 pairs, whatever face was measured and with a pair's two barriers related by its measured gap, and were 0.45 eV off for electrons and 0.53 for holes (root mean square), with the largest misses on wide gaps. Their differences between two substrates under one metal beat predicting none, though for electrons only narrowly without the gaps of over 5 eV, but those between two metals on one substrate didn't: they were 0.44 eV off against 0.38, though 70% of those measured at 0.2 eV or more had the right sign. The works were compared with those of 62 pairs, mostly from liquid drops on ceramics or glass and then raised by 28% (the median by which the solid metals' calculated surface energies exceed their liquids' measured surface tensions), and were 0.76 J/m² too high on average, most of all on nitrides, SiC and diamond, and their differences were worse than predicting none (1.04 against 0.54 J/m²). The dipole is unchecked. Where two metals' barriers were calculated to differ by 0.65 eV or more, the measured difference was typically a third of that, so a ranking of metals is the calculation's, and may not hold in real contacts. The 25 electron barriers that were calculated at 0.6 eV or less, with 1.5 eV or more for holes, were 0.5 eV too low on average. About a fifth of the library was added after this comparison: most of its magnets, ordered alloys and semimetals, every crystal of over 24 atoms, and those with Pr, Nd or a noble gas. Eleven electron barriers with those metals, seven of them Cr's, were then 0.77 eV off, or 0.43 without Cr on BN, which was 2.2 eV too low. Three more were stopped unfinished.", "properties": {"electron barrier": {"bar": "missed, with an error in a change of substrate of 0.63 eV, against a bar of 0.40 and 1.31 for predicting no change", "least_change_taken_as_resolved": "0.65 eV"}, "hole barrier": {"bar": "missed, with an error in a change of substrate of 0.80 eV, against a bar of 0.40 and 1.71 for predicting no change", "least_change_taken_as_resolved": "0.8 eV"}}, "failed": {"a barrier's change between two metals on one substrate": "an error of 0.44 eV, against a bar of 0.40 and 0.38 for predicting no change", "work of separation": "an error in a change of 1.04 J/m², against a bar of 0.45 and 0.54 for predicting no change"}}, "known_limit": "Against measurements of liquid metals on crystals with a gap, this method's works of separation did worse than predicting no change. They are those of ideal, clean faces, and can be many times the measured ones, above all on diamond, SiC and nitrides.", "warnings": ["Spin–orbit coupling may close or invert TlInTe₂'s gap, which these edges don't allow for, so they may be out by a few tenths of an eV.", "Nothing tests how far the two crystals would react in time, or whether this interface could be grown. Other faces, endings or oxygen contents can give very different values."], "caution": "Some of these results are doubtful; see the notes after them.", "substrate": {"formula": "TlInTe2", "space_group": "I4/mcm", "lattice_lengths_A": [8.534, 8.534, 7.23], "face": "(100)", "cells_in_the_ending": 1, "outer_planes_before_relaxing": "Te₂, Tl₂In₂ at 1.5 Å", "on_the_relaxed_bare_face": "each element's outermost atom lies at a depth of 0.0 Å for Te, 1.4 Å for In and 1.7 Å for Tl", "hse06_gap_eV": 0.91, "r2scan_rvv10_gap_without_spin_orbit_coupling_eV": 0.71, "spin_orbit_coupling_included": true, "bare_ionisation_energy_eV": 5.5, "bare_electron_affinity_eV": 4.59}, "film": {"formula": "RuAl", "space_group": "Pm-3m", "lattice_lengths_A": [2.979, 2.979, 2.979], "face": "(111)", "cells_in_the_ending": 1, "outer_planes_before_relaxing": "Ru, Al at 0.9 Å, Ru at 1.7 Å, Al at 2.6 Å", "on_the_relaxed_bare_face": "each element's outermost atom lies at a depth of 0.0 Å for Ru and 0.7 Å for Al", "note": "The lattice lengths are the unstrained crystal's, and the bare levels the strained film's.", "bare_work_function_eV": 4.64}, "fit": "4 cells of RuAl(111) on 1 of TlInTe₂(100), with [1-21] along [001], in 61.7 Å² and 104 atoms; the film is strained by +1.3% and −0.9% in the plane and +0.1% along its normal", "values": {"electron_barrier_eV": 0.5, "hole_barrier_eV": 0.42, "work_of_separation_J_per_m2": 2.46, "shortest_distance_across_A": 2.56, "interface_dipole_eV": -0.44}, "standard_errors": {}, "definitions": {"electron_barrier_eV": "The substrate's conduction edge less the Fermi level.", "hole_barrier_eV": "The Fermi level less the substrate's valence edge.", "work_of_separation_J_per_m2": "The energy to part the interface into two relaxed slabs, with the film still strained.", "shortest_distance_across_A": "The shortest distance between an atom of the substrate and one of the film.", "interface_dipole_eV": "How far joining raises the film's levels against the substrate's, from where a common vacuum level puts them."}, "search": ["the learned potential PET-MAD, with D3's dispersion, relaxed 32 placings of 2 pairs of endings, and has a work of separation of 2.52 J/m² for this one", "TlInTe₂ ends, before relaxing and in one cell of its face, in Te₂, Tl₂In₂ at 1.5 Å", "RuAl ends, before relaxing and in one cell of its face, in Ru, Al at 0.9 Å, Ru at 1.7 Å, Al at 2.6 Å"], "other_endings": ["in the same DFT with RuAl ending in Al, Ru at 0.9 Å, Al at 1.7 Å, Ru at 2.6 Å, which ranks 1.18 J/m² behind: electron barrier 0.21 eV, hole barrier 0.70 eV, dipole −0.15 eV and work of separation 1.31 J/m², with a bare work function of 4.65 eV for RuAl and Al–Te nearest across (its joined cell's furthest atom, of Tl, moved 1.00 Å)"], "bonding": "shortest distance across 2.56 Å (Ru–Te, the film's atom first); contacts within 1.17 times their covalent radii and 0.7 Å of both atoms' shortest: Ru–Te 13.0 per nm² at 2.56–2.64 Å, Ru–Tl 13.0 per nm² at 2.72–3.01 Å, Ru–In 3.2 per nm² at 2.81 Å", "structure": {"cell_A": [[7.23, 0.0, 0.0], [0.0, 8.534, 0.0], [0.0, 0.0, 50.4]], "symbols": "Te Te Tl Tl In In Te Te Te Te Tl Tl In In Te Te Te Te Tl Tl In In Te Te Te Te Tl Tl In In Te Te Te Te Tl Tl In In Te Te Te Te Tl Tl In In Te Te Al Ru Al Ru Al Ru Al Ru Al Ru Al Ru Al Ru Al Ru Al Ru Al Ru Al Ru Al Ru Al Ru Al Ru Al Ru Al Ru Al Ru Al Ru Al Ru Al Ru Al Ru Al Ru Al Ru Al Ru Al Ru Al Ru Al Ru Al Ru", "substrate_atoms": 48, "positions_from_the_learned_potential_A": [[3.61, 6.98, 7.02], [7.22, 1.57, 7.01], [1.81, 4.28, 8.74], [5.42, 4.25, 8.74], [1.8, 0.01, 8.49], [5.42, 0.0, 8.48], [3.61, 1.52, 10.08], [7.23, 7.03, 10.08], [7.23, 2.72, 11.36], [3.62, 5.81, 11.36], [5.42, 0.0, 12.89], [1.81, 0.0, 12.89], [5.42, 4.27, 12.89], [1.81, 4.27, 12.89], [0.0, 5.81, 14.43], [3.62, 2.73, 14.43], [3.62, 7.0, 15.62], [0.0, 1.54, 15.62], [1.81, 4.27, 17.16], [5.42, 4.27, 17.16], [1.81, 8.53, 17.16], [5.42, 0.0, 17.16], [3.62, 1.54, 18.69], [0.0, 7.0, 18.69], [7.23, 2.73, 19.88], [3.62, 5.81, 19.88], [5.42, 0.0, 21.42], [1.81, 0.0, 21.42], [5.42, 4.27, 21.42], [1.81, 4.27, 21.42], [0.0, 5.81, 22.96], [3.62, 2.73, 22.96], [3.62, 7.0, 24.15], [0.0, 1.54, 24.15], [1.81, 4.27, 25.69], [5.42, 4.27, 25.69], [1.81, 8.53, 25.69], [5.42, 0.0, 25.69], [3.6, 1.44, 27.3], [7.22, 7.06, 27.27], [7.14, 2.88, 28.26], [3.53, 5.67, 28.25], [4.96, 7.6, 31.07], [1.35, 0.96, 31.07], [6.11, 5.26, 29.41], [2.49, 3.28, 29.4], [1.46, 5.47, 31.36], [5.07, 3.08, 31.36], [0.14, 7.48, 43.39], [2.57, 3.21, 42.68], [1.36, 5.35, 41.77], [0.16, 7.48, 40.92], [2.57, 3.21, 40.08], [1.37, 5.34, 39.21], [0.17, 7.48, 38.36], [2.58, 3.21, 37.51], [1.38, 5.34, 36.65], [0.18, 7.46, 35.82], [2.58, 3.21, 34.92], [1.37, 5.33, 34.01], [0.17, 7.47, 33.32], [6.21, 5.29, 32.22], [0.14, 3.21, 43.39], [2.57, 7.48, 42.68], [1.36, 1.08, 41.77], [0.16, 3.21, 40.92], [2.57, 7.48, 40.08], [1.37, 1.08, 39.21], [0.17, 3.21, 38.36], [2.58, 7.48, 37.51], [1.37, 1.08, 36.63], [0.17, 3.23, 35.8], [2.59, 7.47, 34.98], [1.39, 1.08, 34.06], [0.2, 3.19, 33.29], [6.21, 1.05, 32.44], [3.76, 1.08, 43.39], [6.18, 5.34, 42.68], [4.98, 7.48, 41.77], [3.78, 1.08, 40.92], [6.19, 5.34, 40.08], [4.98, 7.48, 39.21], [3.78, 1.08, 38.36], [6.19, 5.35, 37.51], [4.99, 7.47, 36.63], [3.79, 1.09, 35.82], [6.2, 5.34, 34.92], [5.0, 7.47, 34.06], [3.79, 1.09, 33.32], [2.6, 7.51, 32.45], [3.76, 5.35, 43.39], [6.18, 1.08, 42.68], [4.98, 3.21, 41.77], [3.78, 5.34, 40.92], [6.19, 1.08, 40.08], [4.98, 3.21, 39.21], [3.78, 5.35, 38.36], [6.2, 1.08, 37.51], [4.99, 3.22, 36.65], [3.78, 5.33, 35.8], [6.2, 1.08, 34.98], [4.99, 3.23, 34.01], [3.82, 5.37, 33.29], [2.6, 3.26, 32.22]], "relaxed_positions_A": [[3.61, 6.98, 7.02], [7.22, 1.57, 7.01], [1.81, 4.28, 8.74], [5.42, 4.25, 8.74], [1.8, 0.01, 8.49], [5.42, 0.0, 8.48], [3.61, 1.52, 10.08], [7.23, 7.03, 10.08], [7.23, 2.72, 11.36], [3.62, 5.81, 11.36], [5.42, 0.0, 12.89], [1.81, 0.0, 12.89], [5.42, 4.27, 12.89], [1.81, 4.27, 12.89], [0.0, 5.81, 14.43], [3.62, 2.73, 14.43], [3.62, 7.0, 15.62], [0.0, 1.54, 15.62], [1.81, 4.27, 17.16], [5.42, 4.27, 17.16], [1.81, 8.53, 17.16], [5.42, 0.0, 17.16], [3.62, 1.54, 18.69], [0.0, 7.0, 18.69], [7.23, 2.73, 19.88], [3.62, 5.81, 19.88], [5.42, 0.0, 21.42], [1.81, 0.0, 21.42], [5.42, 4.27, 21.42], [1.81, 4.27, 21.42], [0.0, 5.81, 22.96], [3.62, 2.73, 22.96], [3.62, 7.0, 24.15], [0.0, 1.54, 24.15], [1.81, 4.27, 25.69], [5.42, 4.27, 25.69], [1.81, 8.53, 25.69], [5.42, 0.0, 25.69], [3.61, 1.44, 27.3], [7.22, 7.08, 27.29], [7.19, 2.88, 28.21], [3.58, 5.65, 28.21], [4.95, 7.6, 31.08], [1.33, 0.95, 31.08], [6.11, 5.22, 29.42], [2.5, 3.33, 29.41], [1.43, 5.51, 31.39], [5.04, 3.04, 31.39], [0.11, 7.48, 43.42], [2.53, 3.21, 42.72], [1.33, 5.34, 41.81], [0.13, 7.48, 40.95], [2.54, 3.21, 40.11], [1.34, 5.34, 39.25], [0.13, 7.48, 38.4], [2.56, 3.21, 37.52], [1.36, 5.34, 36.67], [0.16, 7.46, 35.85], [2.57, 3.2, 34.94], [1.36, 5.33, 34.01], [0.16, 7.46, 33.36], [6.18, 5.28, 32.22], [0.11, 3.21, 43.42], [2.53, 7.48, 42.72], [1.33, 1.08, 41.81], [0.13, 3.21, 40.95], [2.54, 7.48, 40.11], [1.34, 1.08, 39.25], [0.13, 3.21, 38.4], [2.56, 7.48, 37.54], [1.35, 1.08, 36.66], [0.16, 3.23, 35.82], [2.57, 7.47, 35.0], [1.37, 1.07, 34.09], [0.19, 3.17, 33.31], [6.22, 1.04, 32.46], [3.73, 1.08, 43.42], [6.15, 5.34, 42.72], [4.94, 7.48, 41.81], [3.74, 1.07, 40.95], [6.15, 5.34, 40.11], [4.95, 7.48, 39.25], [3.75, 1.08, 38.4], [6.18, 5.34, 37.52], [4.97, 7.47, 36.66], [3.77, 1.09, 35.85], [6.18, 5.35, 34.94], [4.98, 7.48, 34.09], [3.78, 1.09, 33.36], [2.6, 7.51, 32.46], [3.73, 5.34, 43.42], [6.15, 1.08, 42.72], [4.94, 3.21, 41.81], [3.74, 5.34, 40.95], [6.15, 1.08, 40.11], [4.95, 3.21, 39.25], [3.75, 5.34, 38.4], [6.17, 1.07, 37.54], [4.98, 3.21, 36.67], [3.77, 5.33, 35.82], [6.19, 1.08, 35.0], [4.98, 3.23, 34.01], [3.81, 5.38, 33.31], [2.57, 3.27, 32.23]], "largest_force_eV_per_A": 0.015}, "notes_on_the_results": {"warnings": ["The joined cell has rearranged, moving an atom of Tl in TlInTe₂ by 1.5 Å, and another search could end elsewhere."]}, "run_times": ["structure search with the learned potential PET-MAD and D3 (104 atoms): 160 s on 16 vCPUs (Intel Xeon).", "r²SCAN+rVV10 potentials and edges of a bulk crystal in our DFT code (8 atoms): 8 s on 16 vCPUs (Intel Xeon).", "HSE06 band edges of a bulk crystal in our DFT code (8 atoms): 12 s on 16 vCPUs (AMD EPYC).", "r²SCAN+rVV10 relaxation of a slab in our DFT code, 5 runs (48 to 104 atoms): 47 to 1,176 s each on 16 vCPUs (Intel Xeon).", "r²SCAN+rVV10 single point of a slab in our DFT code, 5 runs (48 to 104 atoms): 64 to 1,792 s each on 16 vCPUs (Intel Xeon)."]}